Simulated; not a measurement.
{"material": "Pmmn Cu₃Sn(021) on Fm-3m SrSe(100)", "family": "metals on semiconductors and insulators", "design": {"substrate": "SrSe", "film": "Cu3Sn", "fit": 1}, "method": "One abrupt interface between two stoichiometric slabs in vacuum, at 0 K, with the film strained to the substrate. Indices are on the axes of each space group's standard setting. Each crystal was relaxed beforehand in r²SCAN+rVV10 in VASP. The learned potential PET-MAD ranked its faces and endings, and with D3 chose the arrangement, and but for magnetic metals and some other magnets set the film's thinning and inner displacements and each slab's far face, which DFT holds as they are. r²SCAN+rVV10 in our DFT code (PAW, 480 eV, dipole correction) relaxed up to 6 Å on each side of the interface, and the same atoms of each slab alone, for up to three pairs of endings. The values are those of the pair with the highest work of separation less the cost of its two cuts, which is the potential's less what the bare slabs gain in DFT. Band edges are those of the unstrained bulk crystals in HSE06, plus any spin–orbit shift from r²SCAN in VASP, lined up by the atoms' potentials in each slab's middle, and followed to the interface along any field there.", "check_against_measurements": {"summary": "The barriers were compared with published measurements on 249 pairs, whatever face was measured and with a pair's two barriers related by its measured gap, and were 0.45 eV off for electrons and 0.53 for holes (root mean square), with the largest misses on wide gaps. Their differences between two substrates under one metal beat predicting none, though for electrons only narrowly without the gaps of over 5 eV, but those between two metals on one substrate didn't: they were 0.44 eV off against 0.38, though 70% of those measured at 0.2 eV or more had the right sign. The works were compared with those of 62 pairs, mostly from liquid drops on ceramics or glass and then raised by 28% (the median by which the solid metals' calculated surface energies exceed their liquids' measured surface tensions), and were 0.76 J/m² too high on average, most of all on nitrides, SiC and diamond, and their differences were worse than predicting none (1.04 against 0.54 J/m²). The dipole is unchecked. Where two metals' barriers were calculated to differ by 0.65 eV or more, the measured difference was typically a third of that, so a ranking of metals is the calculation's, and may not hold in real contacts. The 25 electron barriers that were calculated at 0.6 eV or less, with 1.5 eV or more for holes, were 0.5 eV too low on average. About a fifth of the library was added after this comparison: most of its magnets, ordered alloys and semimetals, every crystal of over 24 atoms, and those with Pr, Nd or a noble gas. Eleven electron barriers with those metals, seven of them Cr's, were then 0.77 eV off, or 0.43 without Cr on BN, which was 2.2 eV too low. Three more were stopped unfinished.", "properties": {"electron barrier": {"bar": "missed, with an error in a change of substrate of 0.63 eV, against a bar of 0.40 and 1.31 for predicting no change", "least_change_taken_as_resolved": "0.65 eV"}, "hole barrier": {"bar": "missed, with an error in a change of substrate of 0.80 eV, against a bar of 0.40 and 1.71 for predicting no change", "least_change_taken_as_resolved": "0.8 eV"}}, "failed": {"a barrier's change between two metals on one substrate": "an error of 0.44 eV, against a bar of 0.40 and 0.38 for predicting no change", "work of separation": "an error in a change of 1.04 J/m², against a bar of 0.45 and 0.54 for predicting no change"}}, "known_limit": "Against measurements of liquid metals on crystals with a gap, this method's works of separation did worse than predicting no change. They are those of ideal, clean faces, and can be many times the measured ones, above all on diamond, SiC and nitrides. Our DFT code often warns that a k-mesh, which is shifted off Γ, lacks the crystal's symmetry. For 107 bulk crystals with that warning, the HSE06 gaps were within 0.1 eV of VASP's. Its effect on the slabs is untested.", "warnings": ["Nothing tests how far the two crystals would react in time, or whether this interface could be grown. Other faces, endings or oxygen contents can give very different values."], "substrate": {"formula": "SrSe", "space_group": "Fm-3m", "lattice_lengths_A": [6.251, 6.251, 6.251], "face": "(100)", "cells_in_the_ending": 1, "outer_planes_before_relaxing": "SrSe, SrSe at 3.1 Å", "on_the_relaxed_bare_face": "each element's outermost atom lies at a depth of 0.0 Å for Se and 0.1 Å for Sr", "hse06_gap_eV": 2.94, "r2scan_rvv10_gap_without_spin_orbit_coupling_eV": 2.6, "spin_orbit_coupling_included": true, "bare_ionisation_energy_eV": 4.92, "bare_electron_affinity_eV": 1.98}, "film": {"formula": "Cu3Sn", "space_group": "Pmmn", "lattice_lengths_A": [4.282, 5.459, 4.757], "face": "(021)", "cells_in_the_ending": 1, "outer_planes_before_relaxing": "Cu₃Sn, Cu₃Sn at 0.9 Å, Cu₃Sn at 2.4 Å", "on_the_relaxed_bare_face": "each element's outermost atom lies at a depth of 0.0 Å for Sn and 0.2 Å for Cu", "note": "The lattice lengths are the unstrained crystal's, and the bare levels the strained film's.", "bare_work_function_eV": 4.56}, "fit": "2 cells of Cu₃Sn(021) on 5 of SrSe(100), with [100] along [011], in 97.7 Å² and 140 atoms; the film is strained by +3.2% and +0.8% in the plane and −2.0% along its normal", "values": {"electron_barrier_eV": 1.1, "hole_barrier_eV": 1.84, "work_of_separation_J_per_m2": 0.88, "shortest_distance_across_A": 2.54, "interface_dipole_eV": 1.48}, "standard_errors": {}, "definitions": {"electron_barrier_eV": "The substrate's conduction edge less the Fermi level.", "hole_barrier_eV": "The Fermi level less the substrate's valence edge.", "work_of_separation_J_per_m2": "The energy to part the interface into two relaxed slabs, with the film still strained.", "shortest_distance_across_A": "The shortest distance between an atom of the substrate and one of the film.", "interface_dipole_eV": "How far joining raises the film's levels against the substrate's, from where a common vacuum level puts them."}, "search": ["the learned potential PET-MAD, with D3's dispersion, relaxed 32 placings, and has a work of separation of 0.98 J/m² for this one", "SrSe ends, before relaxing and in one cell of its face, in SrSe, SrSe at 3.1 Å", "Cu₃Sn ends, before relaxing and in one cell of its face, in Cu₃Sn, Cu₃Sn at 0.9 Å, Cu₃Sn at 2.4 Å"], "other_endings": [], "bonding": "shortest distance across 2.54 Å (Cu–Se, the film's atom first); contacts within 1.17 times their covalent radii and 0.7 Å of both atoms' shortest: Cu–Se 4.1 per nm² at 2.54–2.61 Å, Sn–Se 1.0 per nm² at 2.77 Å, Cu–Sr 10.2 per nm² at 3.20–3.77 Å, Sn–Sr 4.1 per nm² at 3.29–3.61 Å", "structure": {"cell_A": [[4.42, 0.0, 0.0], [0.0, 22.101, 0.0], [0.0, 0.0, 43.2]], "symbols": "Sr Se Sr Se Sr Se Sr Se Sr Se Sr Se Sr Se Sr Se Sr Se Sr Se Sr Se Sr Se Sr Se Sr Se Sr Se Sr Se Sr Se Sr Se Sr Se Sr Se Sr Se Sr Se Sr Se Sr Se Sr Se Sr Se Sr Se Sr Se Sr Se Sr Se Cu Cu Sn Cu Cu Sn Cu Cu Cu Cu Sn Cu Cu Sn Cu Cu Cu Cu Sn Cu Cu Sn Cu Cu Cu Cu Sn Cu Cu Sn Cu Cu Cu Cu Sn Cu Cu Sn Cu Cu Cu Cu Sn Cu Cu Sn Cu Cu Cu Cu Sn Cu Cu Sn Cu Cu Cu Cu Sn Cu Cu Sn Cu Cu Cu Cu Sn Cu Cu Sn Cu Cu Cu Cu Sn Cu Cu Sn Cu Cu", "substrate_atoms": 60, "positions_from_the_learned_potential_A": [[2.21, 2.21, 7.59], [0.0, 0.0, 7.51], [0.0, 0.0, 10.63], [2.21, 2.21, 10.65], [2.21, 2.21, 13.76], [0.0, 0.0, 13.76], [0.0, 0.0, 16.89], [2.21, 2.21, 16.89], [2.21, 2.2, 20.0], [0.0, 22.1, 20.03], [0.0, 22.09, 23.17], [2.21, 2.24, 23.06], [2.21, 6.63, 7.59], [0.0, 4.42, 7.51], [0.0, 4.43, 10.63], [2.21, 6.63, 10.65], [2.21, 6.63, 13.76], [0.0, 4.42, 13.76], [0.0, 4.42, 16.89], [2.21, 6.63, 16.89], [2.21, 6.63, 20.02], [0.0, 4.44, 20.01], [0.0, 4.38, 23.1], [2.21, 6.62, 23.33], [2.21, 11.05, 7.59], [0.0, 8.84, 7.51], [0.0, 8.85, 10.63], [2.21, 11.05, 10.65], [2.21, 11.05, 13.76], [0.0, 8.84, 13.76], [0.0, 8.84, 16.89], [2.21, 11.05, 16.89], [2.21, 11.05, 19.92], [0.0, 8.81, 20.05], [0.0, 8.84, 23.24], [2.21, 11.03, 22.87], [2.21, 15.47, 7.59], [0.0, 13.27, 7.51], [0.0, 13.27, 10.63], [2.21, 15.47, 10.65], [2.21, 15.47, 13.76], [0.0, 13.26, 13.76], [0.0, 13.26, 16.89], [2.21, 15.47, 16.89], [2.21, 15.48, 20.01], [0.0, 13.26, 20.02], [0.0, 13.24, 23.18], [2.21, 15.47, 23.11], [2.21, 19.89, 7.59], [0.0, 17.69, 7.51], [0.0, 17.69, 10.63], [2.21, 19.89, 10.65], [2.21, 19.89, 13.76], [0.0, 17.68, 13.76], [0.0, 17.68, 16.89], [2.21, 19.89, 16.89], [2.21, 19.86, 20.01], [0.0, 17.67, 20.01], [0.0, 17.68, 23.21], [2.21, 19.82, 23.08], [0.01, 14.86, 35.43], [0.01, 17.73, 35.34], [0.01, 20.49, 35.69], [0.01, 1.1, 35.37], [2.22, 2.44, 34.86], [2.22, 16.29, 35.18], [2.22, 19.01, 34.88], [2.22, 21.96, 34.88], [0.01, 19.05, 33.3], [0.01, 21.83, 33.23], [0.01, 2.5, 33.21], [0.01, 16.34, 33.25], [2.22, 17.64, 32.64], [2.22, 20.44, 32.61], [2.22, 1.04, 32.56], [2.22, 15.11, 32.57], [0.01, 1.0, 31.02], [0.01, 14.99, 31.0], [0.01, 17.73, 30.99], [0.02, 20.49, 31.0], [2.22, 21.81, 30.29], [2.22, 2.52, 30.31], [2.22, 16.31, 30.3], [2.22, 19.16, 30.24], [4.42, 16.21, 28.76], [4.42, 19.1, 28.71], [0.01, 21.85, 28.64], [0.01, 2.6, 28.72], [2.22, 14.96, 28.06], [2.2, 17.68, 27.87], [2.22, 20.37, 28.04], [2.22, 1.38, 27.91], [4.42, 20.25, 26.44], [0.0, 1.26, 26.46], [4.42, 14.96, 26.34], [4.41, 17.72, 26.36], [2.21, 19.07, 25.6], [2.21, 21.82, 25.84], [2.22, 2.54, 25.6], [2.21, 16.32, 25.51], [0.01, 3.81, 35.43], [0.01, 6.68, 35.34], [0.01, 9.44, 35.69], [0.01, 12.15, 35.37], [2.22, 13.49, 34.86], [2.22, 5.24, 35.18], [2.22, 7.96, 34.88], [2.22, 10.91, 34.88], [0.01, 8.0, 33.3], [0.01, 10.78, 33.23], [0.01, 13.55, 33.21], [0.01, 5.29, 33.25], [2.22, 6.59, 32.64], [2.22, 9.39, 32.61], [2.22, 12.09, 32.56], [2.22, 4.06, 32.57], [0.01, 12.05, 31.02], [0.01, 3.94, 31.0], [0.01, 6.68, 30.99], [0.02, 9.44, 31.0], [2.23, 10.77, 30.31], [2.22, 13.59, 30.35], [2.22, 5.25, 30.3], [2.22, 8.11, 30.26], [0.01, 5.16, 28.75], [0.01, 8.09, 28.7], [0.03, 10.78, 28.69], [0.02, 13.6, 28.72], [2.22, 3.92, 27.97], [2.22, 6.64, 27.97], [2.23, 9.36, 28.08], [2.24, 12.23, 28.08], [4.42, 9.34, 26.41], [4.41, 12.22, 26.43], [0.01, 3.96, 26.34], [0.0, 6.8, 26.4], [2.21, 8.11, 25.77], [2.19, 10.81, 25.65], [2.2, 13.52, 26.0], [2.21, 5.46, 25.59]], "relaxed_positions_A": [[2.21, 2.21, 7.59], [0.0, 0.0, 7.51], [0.0, 0.0, 10.63], [2.21, 2.21, 10.65], [2.21, 2.21, 13.76], [0.0, 0.0, 13.76], [0.0, 0.0, 16.89], [2.21, 2.21, 16.89], [2.21, 2.18, 19.99], [0.0, 22.08, 20.02], [0.0, 22.07, 23.17], [2.21, 2.21, 23.05], [2.21, 6.63, 7.59], [0.0, 4.42, 7.51], [0.0, 4.43, 10.63], [2.21, 6.63, 10.65], [2.21, 6.63, 13.76], [0.0, 4.42, 13.76], [0.0, 4.42, 16.89], [2.21, 6.63, 16.89], [2.21, 6.62, 20.02], [0.0, 4.42, 19.99], [0.0, 4.36, 23.07], [2.21, 6.57, 23.21], [2.21, 11.05, 7.59], [0.0, 8.84, 7.51], [0.0, 8.85, 10.63], [2.21, 11.05, 10.65], [2.21, 11.05, 13.76], [0.0, 8.84, 13.76], [0.0, 8.84, 16.89], [2.21, 11.05, 16.89], [2.21, 11.04, 19.93], [0.0, 8.81, 20.04], [0.0, 8.79, 23.22], [2.21, 11.02, 22.91], [2.21, 15.47, 7.59], [0.0, 13.27, 7.51], [0.0, 13.27, 10.63], [2.21, 15.47, 10.65], [2.21, 15.47, 13.76], [0.0, 13.26, 13.76], [0.0, 13.26, 16.89], [2.21, 15.47, 16.89], [2.21, 15.48, 20.01], [0.0, 13.25, 20.02], [0.0, 13.25, 23.17], [2.21, 15.47, 23.12], [2.21, 19.89, 7.59], [0.0, 17.69, 7.51], [0.0, 17.69, 10.63], [2.21, 19.89, 10.65], [2.21, 19.89, 13.76], [0.0, 17.68, 13.76], [0.0, 17.68, 16.89], [2.21, 19.89, 16.89], [2.21, 19.86, 20.0], [0.0, 17.66, 20.01], [0.0, 17.67, 23.18], [2.21, 19.81, 23.08], [0.0, 14.87, 35.47], [0.0, 17.74, 35.39], [-0.0, 20.5, 35.73], [0.0, 1.1, 35.41], [2.21, 2.45, 34.9], [2.21, 16.3, 35.22], [2.21, 19.02, 34.92], [2.21, 21.97, 34.92], [0.01, 19.06, 33.34], [0.0, 21.84, 33.27], [0.0, 2.51, 33.25], [0.01, 16.35, 33.29], [2.22, 17.65, 32.68], [2.22, 20.45, 32.65], [2.21, 1.05, 32.6], [2.22, 15.12, 32.61], [0.01, 1.01, 31.06], [0.01, 15.0, 31.04], [0.01, 17.74, 31.03], [0.01, 20.5, 31.04], [2.22, 21.81, 30.34], [2.22, 2.53, 30.33], [2.22, 16.32, 30.35], [2.22, 19.17, 30.27], [4.42, 16.22, 28.77], [4.42, 19.09, 28.72], [0.01, 21.88, 28.66], [0.01, 2.65, 28.74], [2.21, 14.96, 28.08], [2.21, 17.67, 27.9], [2.22, 20.34, 28.08], [2.21, 1.45, 27.9], [4.42, 20.23, 26.46], [0.0, 1.33, 26.48], [4.42, 14.96, 26.35], [4.42, 17.72, 26.38], [2.21, 19.04, 25.58], [2.21, 21.84, 25.92], [2.21, 2.55, 25.57], [2.21, 16.35, 25.52], [0.0, 3.82, 35.47], [0.0, 6.69, 35.39], [-0.0, 9.45, 35.73], [0.0, 12.16, 35.41], [2.21, 13.5, 34.9], [2.21, 5.25, 35.22], [2.21, 7.97, 34.92], [2.21, 10.92, 34.92], [0.01, 8.01, 33.34], [0.0, 10.79, 33.27], [0.0, 13.56, 33.25], [0.01, 5.3, 33.29], [2.22, 6.6, 32.68], [2.22, 9.4, 32.65], [2.21, 12.1, 32.6], [2.22, 4.07, 32.61], [0.01, 12.06, 31.06], [0.01, 3.95, 31.04], [0.01, 6.68, 31.03], [0.01, 9.45, 31.04], [2.22, 10.78, 30.36], [2.22, 13.6, 30.38], [2.22, 5.25, 30.36], [2.22, 8.12, 30.29], [0.01, 5.19, 28.77], [0.01, 8.1, 28.72], [0.01, 10.79, 28.71], [0.01, 13.62, 28.76], [2.22, 3.95, 27.99], [2.22, 6.64, 28.0], [2.22, 9.39, 28.14], [2.22, 12.25, 28.11], [4.42, 9.34, 26.43], [4.42, 12.25, 26.44], [0.0, 4.01, 26.34], [0.0, 6.82, 26.41], [2.21, 8.13, 25.84], [2.21, 10.83, 25.67], [2.21, 13.52, 26.03], [2.21, 5.56, 25.55]], "largest_force_eV_per_A": 0.03}, "run_times": ["structure search with the learned potential PET-MAD and D3 (140 atoms): 227 s on 16 vCPUs (AMD EPYC).", "r²SCAN+rVV10 potentials and edges of a bulk crystal in our DFT code (2 atoms): 7 s on 16 vCPUs (Intel Xeon).", "HSE06 band edges of a bulk crystal in our DFT code (2 atoms): 6 s on 16 vCPUs (AMD EPYC).", "r²SCAN+rVV10 relaxation of a slab in our DFT code, 3 runs (60 to 140 atoms): 67 to 1,068 s each on 16 vCPUs (AMD EPYC).", "r²SCAN+rVV10 single point of a slab in our DFT code (140 atoms): 195 s on 60 vCPUs (AMD EPYC).", "r²SCAN+rVV10 single point of a slab in our DFT code, 2 runs (60 to 80 atoms): 110 to 201 s each on 16 vCPUs (AMD EPYC)."]}